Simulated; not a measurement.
{"series": "Wet etching of Zr(OH)₃–OZr(OH)₃ by H₃PO₄", "what_changes": "the number of explicit waters", "about": "These values are gathered from the members' own records, and the series may have further members that aren't given here. A pair of members is compared in the methods that have both. The methods disagree on it if two put it in opposite orders, each by more than any stated margin, and it's otherwise too close to tell if one is within that margin. Signs are counted likewise. A percentage is null where the mean size is within the margin. Agreement between methods doesn't show that they're right.", "quantities": [{"quantity": "the free-energy barrier at 25 °C, in kJ/mol, as the largest rise from the separate reactants, their complex or an intermediate", "methods_and_checks": ["Each cluster is a free molecule, whose name gives the bond that breaks after a dash, or as atoms 1 and 2 of its SMILES, and one step's rate isn't a film's etch rate. The functionals' values are def2-TZVPD single points by PySCF 2.15.1, in SMD water unless another continuum is named, on B3LYP-D4's structures, which a learned potential proposed, and with B3LYP-D4's vibrations. Any CCSD(T) is Psi4 1.11's DLPNO, with MP2's correction to the basis limit and ωB97M-V's solvation. The separate reactants are the cluster alone, and the etchant with its waters, each at 1 mol/L but for water, which is pure. Every method's barrier is along the path whose top is the lowest found by ωB97M-V, though it may start from a minimum beside that path, and every method's highest free energy is on that same path, which needn't be the lowest by the other methods. These calculations missed their check against measurements. ωB97M-V's barriers are 13 kJ/mol (17%) off on average for molecules in water, and order 49 of 53 clearly different pairs rightly, but its differences are about as far off as the measured ones are large. Against films' etch rates it's 27 kJ/mol (30%) off for Si, Ge and their compounds, and 44 (54%) too low for metals' oxides. It orders only 24 of 35 clear pairs of films rightly, and wrongly makes nitride faster than silica in dilute HF, and Ge slower than Si in H₂O₂.", "A metal starts with at most four neighbours here, fewer than it has in many solids, and so may react far more easily than its film. Its levels include its uptake of water, which is taken to be fast, so they aren't like for like with a nonmetal's. It can take up only the case's own few waters, which it shares with any second metal, so it may still have too few."], "members": [{"member": "no further water molecules", "note": "Binding first.", "ωB97M-V": 58.5, "PBE0-D3(BJ)": 51.9, "r²SCAN-D4": 54.8, "LC-ωPBE-D3(BJ)": 54.2, "ωB97M-V in C-PCM": 78.6}, {"member": "1 further water molecule", "note": "Binding first.", "ωB97M-V": 58.6, "PBE0-D3(BJ)": 49.6, "r²SCAN-D4": 53.3, "LC-ωPBE-D3(BJ)": 52.4, "ωB97M-V in C-PCM": 91.5}, {"member": "2 further water molecules", "note": "Binding first. Its record lists a doubt.", "ωB97M-V": 50.6, "PBE0-D3(BJ)": 42.4, "r²SCAN-D4": 43.7, "LC-ωPBE-D3(BJ)": 48.4, "ωB97M-V in C-PCM": 70.9}, {"member": "3 further water molecules", "note": "Binding first.", "ωB97M-V": 54.5, "PBE0-D3(BJ)": 51.5, "r²SCAN-D4": 49.5, "LC-ωPBE-D3(BJ)": 55.0, "ωB97M-V in C-PCM": 58.5}, {"member": "4 further water molecules", "note": "Binding first. Its record lists a doubt.", "ωB97M-V": 58.9, "PBE0-D3(BJ)": 57.8, "r²SCAN-D4": 55.3, "LC-ωPBE-D3(BJ)": 60.3, "ωB97M-V in C-PCM": 86.1}, {"member": "6 further water molecules", "note": "Binding first.", "ωB97M-V": 61.7, "PBE0-D3(BJ)": 56.4, "r²SCAN-D4": 57.9, "LC-ωPBE-D3(BJ)": 56.2, "ωB97M-V in C-PCM": 83.0}], "agreement": {"margin": 4.0, "all methods": {"on_each_member's_sign": {"agree": 6, "disagree": 0}, "on_each_pair's_order": {"agree": 4, "disagree": 3, "too_close_to_tell": 8}}, "PBE0-D3(BJ) against ωB97M-V": {"on_each_member's_sign": {"agree": 6, "disagree": 0}, "on_each_pair's_order": {"agree": 6, "disagree": 0, "too_close_to_tell": 9}, "mean_difference": -5.53, "mean_absolute_difference_as_percent_of_the_mean_size": 9.7, "mean_absolute_difference_in_changes_between_members_as_percent_of_their_mean_size": 82.0}, "r²SCAN-D4 against ωB97M-V": {"on_each_member's_sign": {"agree": 6, "disagree": 0}, "on_each_pair's_order": {"agree": 6, "disagree": 0, "too_close_to_tell": 9}, "mean_difference": -4.72, "mean_absolute_difference_as_percent_of_the_mean_size": 8.3, "mean_absolute_difference_in_changes_between_members_as_percent_of_their_mean_size": 32.7}, "LC-ωPBE-D3(BJ) against ωB97M-V": {"on_each_member's_sign": {"agree": 6, "disagree": 0}, "on_each_pair's_order": {"agree": 4, "disagree": 0, "too_close_to_tell": 11}, "mean_difference": -2.72, "mean_absolute_difference_as_percent_of_the_mean_size": 5.9, "mean_absolute_difference_in_changes_between_members_as_percent_of_their_mean_size": 84.4}, "ωB97M-V in C-PCM against ωB97M-V": {"on_each_member's_sign": {"agree": 6, "disagree": 0}, "on_each_pair's_order": {"agree": 7, "disagree": 0, "too_close_to_tell": 8}, "mean_difference": 21.0, "mean_absolute_difference_as_percent_of_the_mean_size": 36.7, "mean_absolute_difference_in_changes_between_members_as_percent_of_their_mean_size": 242.4}}}, {"quantity": "the path's highest free energy above the separate reactants at 25 °C, in kJ/mol", "methods_and_checks": ["Each cluster is a free molecule, whose name gives the bond that breaks after a dash, or as atoms 1 and 2 of its SMILES, and one step's rate isn't a film's etch rate. The functionals' values are def2-TZVPD single points by PySCF 2.15.1, in SMD water unless another continuum is named, on B3LYP-D4's structures, which a learned potential proposed, and with B3LYP-D4's vibrations. Any CCSD(T) is Psi4 1.11's DLPNO, with MP2's correction to the basis limit and ωB97M-V's solvation. The separate reactants are the cluster alone, and the etchant with its waters, each at 1 mol/L but for water, which is pure. Every method's barrier is along the path whose top is the lowest found by ωB97M-V, though it may start from a minimum beside that path, and every method's highest free energy is on that same path, which needn't be the lowest by the other methods. These calculations missed their check against measurements. ωB97M-V's barriers are 13 kJ/mol (17%) off on average for molecules in water, and order 49 of 53 clearly different pairs rightly, but its differences are about as far off as the measured ones are large. Against films' etch rates it's 27 kJ/mol (30%) off for Si, Ge and their compounds, and 44 (54%) too low for metals' oxides. It orders only 24 of 35 clear pairs of films rightly, and wrongly makes nitride faster than silica in dilute HF, and Ge slower than Si in H₂O₂.", "A metal starts with at most four neighbours here, fewer than it has in many solids, and so may react far more easily than its film. Its levels include its uptake of water, which is taken to be fast, so they aren't like for like with a nonmetal's. It can take up only the case's own few waters, which it shares with any second metal, so it may still have too few."], "members": [{"member": "no further water molecules", "ωB97M-V": -17.9, "PBE0-D3(BJ)": -30.9, "r²SCAN-D4": -27.9, "LC-ωPBE-D3(BJ)": -25.4, "ωB97M-V in C-PCM": 0.3}, {"member": "1 further water molecule", "ωB97M-V": -39.8, "PBE0-D3(BJ)": -44.8, "r²SCAN-D4": -47.0, "LC-ωPBE-D3(BJ)": -44.8, "ωB97M-V in C-PCM": -23.7}, {"member": "2 further water molecules", "ωB97M-V": -64.3, "PBE0-D3(BJ)": -56.3, "r²SCAN-D4": -65.8, "LC-ωPBE-D3(BJ)": -64.3, "ωB97M-V in C-PCM": -70.5}, {"member": "3 further water molecules", "ωB97M-V": -75.0, "PBE0-D3(BJ)": -63.5, "r²SCAN-D4": -79.7, "LC-ωPBE-D3(BJ)": -77.2, "ωB97M-V in C-PCM": -99.0}, {"member": "4 further water molecules", "ωB97M-V": -80.6, "PBE0-D3(BJ)": -57.7, "r²SCAN-D4": -75.6, "LC-ωPBE-D3(BJ)": -81.3, "ωB97M-V in C-PCM": -84.4}, {"member": "6 further water molecules", "ωB97M-V": -82.5, "PBE0-D3(BJ)": -42.4, "r²SCAN-D4": -73.3, "LC-ωPBE-D3(BJ)": -80.2, "ωB97M-V in C-PCM": -88.9}], "agreement": {"margin": 4.0, "all methods": {"on_each_member's_sign": {"agree": 5, "disagree": 0, "too_close_to_tell": 1}, "on_each_pair's_order": {"agree": 9, "disagree": 4, "too_close_to_tell": 2}}, "PBE0-D3(BJ) against ωB97M-V": {"on_each_member's_sign": {"agree": 6, "disagree": 0}, "on_each_pair's_order": {"agree": 9, "disagree": 3, "too_close_to_tell": 3}, "mean_difference": 10.8, "mean_absolute_difference_as_percent_of_the_mean_size": 27.9, "mean_absolute_difference_in_changes_between_members_as_percent_of_their_mean_size": 77.3}, "r²SCAN-D4 against ωB97M-V": {"on_each_member's_sign": {"agree": 6, "disagree": 0}, "on_each_pair's_order": {"agree": 12, "disagree": 2, "too_close_to_tell": 1}, "mean_difference": -1.53, "mean_absolute_difference_as_percent_of_the_mean_size": 10.4, "mean_absolute_difference_in_changes_between_members_as_percent_of_their_mean_size": 29.8}, "LC-ωPBE-D3(BJ) against ωB97M-V": {"on_each_member's_sign": {"agree": 6, "disagree": 0}, "on_each_pair's_order": {"agree": 13, "disagree": 0, "too_close_to_tell": 2}, "mean_difference": -2.18, "mean_absolute_difference_as_percent_of_the_mean_size": 4.9, "mean_absolute_difference_in_changes_between_members_as_percent_of_their_mean_size": 14.4}, "ωB97M-V in C-PCM against ωB97M-V": {"on_each_member's_sign": {"agree": 5, "disagree": 0, "too_close_to_tell": 1}, "on_each_pair's_order": {"agree": 12, "disagree": 2, "too_close_to_tell": 1}, "mean_difference": -1.02, "mean_absolute_difference_as_percent_of_the_mean_size": 20.7, "mean_absolute_difference_in_changes_between_members_as_percent_of_their_mean_size": 61.6}}}]}